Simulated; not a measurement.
{"material": "Fddd TiSi₂(010) on R-3m Ba₃As₂O₈(0001)", "family": "metals on semiconductors and insulators", "design": {"substrate": "Ba3As2O8", "film": "TiSi2", "fit": 1}, "method": "One abrupt interface between two stoichiometric slabs in vacuum, at 0 K, with the film strained to the substrate. Each crystal was relaxed beforehand in r²SCAN+rVV10 in VASP. The learned potential PET-MAD ranked its faces and endings, and with D3 chose the arrangement, and but for a ferromagnet set the film's thinning and inner displacements and each slab's far face, which DFT holds as they are. r²SCAN+rVV10 in our DFT code (PAW, 480 eV, dipole correction) relaxed up to 6 Å on each side of the interface, and the same atoms of each slab alone, for up to three pairs of endings. The values are those of the pair with the highest work of separation less what its two cuts cost in the potential. Band edges are those of the unstrained bulk crystals in HSE06, plus any spin–orbit shift from r²SCAN in VASP, lined up by the atoms' potentials in each slab's middle, and followed to the interface along any field there.", "check_against_measurements": {"summary": "The barriers were compared with published measurements on 249 pairs, whatever face was measured and with a pair's two barriers related by its measured gap, and were 0.45 eV off for electrons and 0.53 for holes (root mean square), with the largest misses on wide gaps. Their differences between two substrates under one metal beat predicting none, though for electrons only narrowly without the gaps of over 5 eV, but those between two metals on one substrate didn't: they were 0.44 eV off against 0.38, though 70% of those measured at 0.2 eV or more had the right sign. The works were compared with those of 62 pairs, mostly from liquid drops on ceramics or glass and then raised by 28% (the median by which the solid metals' calculated surface energies exceed their liquids' measured surface tensions), and were 0.76 J/m² too high on average, most of all on nitrides, SiC and diamond, and their differences were worse than predicting none (1.04 against 0.54 J/m²). The dipole is unchecked. Where two metals' barriers were calculated to differ by 0.65 eV or more, the measured difference was typically a third of that, so a ranking of metals is the calculation's, and may not hold in real contacts. The 25 electron barriers that were calculated at 0.6 eV or less, with 1.5 eV or more for holes, were 0.5 eV too low on average. About a fifth of the library was added after this comparison: most of its magnets, ordered alloys and semimetals, every crystal of over 24 atoms, and those with Pr, Nd or a noble gas. Eleven electron barriers with those metals, seven of them Cr's, were then 0.77 eV off, or 0.43 without Cr on BN, which was 2.2 eV too low. Three more were stopped unfinished.", "properties": {"electron barrier": {"bar": "missed, with an error in a change of substrate of 0.63 eV, against a bar of 0.40 and 1.31 for predicting no change", "least_change_taken_as_resolved": "0.65 eV"}, "hole barrier": {"bar": "missed, with an error in a change of substrate of 0.80 eV, against a bar of 0.40 and 1.71 for predicting no change", "least_change_taken_as_resolved": "0.8 eV"}}, "failed": {"a barrier's change between two metals on one substrate": "an error of 0.44 eV, against a bar of 0.40 and 0.38 for predicting no change", "work of separation": "an error in a change of 1.04 J/m², against a bar of 0.45 and 0.54 for predicting no change"}}, "known_limit": "Against measurements of liquid metals on crystals with a gap, this method's works of separation did worse than predicting no change. They are those of ideal, clean faces, and can be many times the measured ones, above all on diamond, SiC and nitrides. Our DFT code often warns that a k-mesh, which is shifted off Γ, lacks the crystal's symmetry. For 107 bulk crystals with that warning, the HSE06 gaps were within 0.1 eV of VASP's. Its effect on the slabs is untested.", "warnings": ["Nothing tests whether the two crystals would react, or whether this interface could be grown. Other faces, endings or oxygen contents can give very different values."], "caution": "Some of these results are doubtful; see the notes after them.", "substrate": {"formula": "Ba3As2O8", "space_group": "R-3m", "lattice_lengths_A": [5.752, 5.752, 21.204], "face": "(0001)", "cells_in_the_ending": 1, "outer_planes_before_relaxing": "Ba, O₃ at 0.6 Å, As at 1.1 Å, BaO₂ at 2.7 Å", "hse06_gap_eV": 6.27, "spin_orbit_coupling_included": true, "bare_ionisation_energy_eV": 5.75, "bare_electron_affinity_eV": -0.52}, "film": {"formula": "TiSi2", "space_group": "Fddd", "lattice_lengths_A": [4.777, 8.226, 8.508], "face": "(010)", "cells_in_the_ending": 1, "outer_planes_before_relaxing": "Si, Ti at 0.7 Å, Si at 1.4 Å, Si at 2.1 Å", "bare_work_function_eV": 4.61}, "fit": "4 cells of TiSi₂(010) on 3 of Ba₃As₂O₈(0001), with [10-1] along [10-10], in 86.0 Å² and 189 atoms; the film is strained by +4.3% and +1.4% in the plane and −0.4% along its normal", "values": {"electron_barrier_eV": 1.65, "hole_barrier_eV": 4.62, "work_of_separation_J_per_m2": 0.54, "shortest_distance_across_A": 1.83, "interface_dipole_eV": 3.48}, "standard_errors": {}, "definitions": {"electron_barrier_eV": "The substrate's conduction edge less the Fermi level.", "hole_barrier_eV": "The Fermi level less the substrate's valence edge.", "work_of_separation_J_per_m2": "The energy to part the interface into two relaxed slabs, with the film still strained.", "shortest_distance_across_A": "The shortest distance between an atom of the substrate and one of the film.", "interface_dipole_eV": "How far joining raises the film's levels against the substrate's, from where a common vacuum level puts them."}, "search": ["the learned potential PET-MAD, with D3's dispersion, relaxed 32 placings, and has a work of separation of 0.73 J/m² for this one", "Ba₃As₂O₈ ends, before relaxing and in one cell of its face, in Ba, O₃ at 0.6 Å, As at 1.1 Å, BaO₂ at 2.7 Å", "TiSi₂ ends, before relaxing and in one cell of its face, in Si, Ti at 0.7 Å, Si at 1.4 Å, Si at 2.1 Å"], "other_endings": [], "bonding": "shortest distance across 1.83 Å (Si–O, the film's atom first); contacts within 1.17 times their covalent radii and 0.7 Å of both atoms' shortest: Si–O 1.2 per nm² at 1.83 Å, Ti–O 2.3 per nm² at 2.12–2.63 Å, Ti–Ba 1.2 per nm² at 3.09 Å, Si–Ba 8.1 per nm² at 3.17–3.79 Å", "structure": {"cell_A": [[0.0, 9.963, 0.0], [-8.628, -4.981, 0.0], [0.0, 0.0, 46.08]], "symbols": "Ba O O O As O Ba O As O O O Ba Ba O O O As O Ba O As O O O Ba Ba O O O As O Ba O As O O O Ba Ba O O O As O Ba O As O O O Ba Ba O O O As O Ba O As O O O Ba Ba O O O As O Ba O As O O O Ba Ba O O O As O Ba O As O O O Ba Ba O O O As O Ba O As O O O Ba Ba O O O As O Ba O As O O O Ba Si Ti Si Si Ti Si Si Ti Si Si Ti Si Si Ti Si Si Ti Si Si Ti Si Si Ti Si Si Ti Si Si Ti Si Si Ti Si Si Ti Si Si Ti Si Si Ti Si Si Ti Si Si Ti Si Si Ti Si Si Ti Si Si Ti Si Si Ti Si Si Ti Si Si Ti Si Si Ti Si Si Ti Si", "substrate_atoms": 117, "positions_from_the_learned_potential_A": [[-5.75, -0.0, 6.8], [-1.5, 2.44, 7.23], [-4.24, 2.47, 7.23], [-2.89, 0.08, 7.22], [-2.88, 1.66, 7.82], [-5.75, -0.0, 9.25], [-5.75, 3.33, 9.31], [-2.88, 1.65, 9.52], [-5.75, -0.0, 10.95], [-4.26, 4.18, 11.5], [-7.24, 4.18, 11.5], [-5.75, 1.6, 11.5], [-2.88, 1.66, 12.07], [-5.75, 3.32, 13.72], [-4.36, 0.8, 14.28], [-1.39, 0.8, 14.28], [-2.88, 3.38, 14.28], [-5.75, 0.0, 14.86], [-5.75, 3.32, 16.3], [-2.88, 1.66, 16.43], [-2.88, 4.98, 16.56], [-5.75, 3.32, 17.99], [-7.14, 2.52, 18.57], [-4.36, 2.52, 18.57], [-5.75, 4.92, 18.57], [-5.75, 0.0, 19.14], [-2.88, 1.66, 20.78], [-4.32, 4.08, 21.42], [-7.11, 4.15, 21.39], [-5.82, 1.74, 21.37], [-5.73, 3.33, 21.98], [-3.49, 1.25, 23.47], [-5.94, 0.17, 23.55], [-5.78, 3.31, 23.67], [-3.05, 1.59, 25.06], [-4.25, 1.02, 26.19], [-1.59, 0.81, 25.37], [-2.89, 3.24, 25.33], [-5.64, 3.5, 26.26], [-8.62, 4.98, 6.8], [-4.37, 7.43, 7.23], [-7.12, -2.51, 7.23], [-5.77, 5.06, 7.22], [-5.75, 6.64, 7.82], [-8.63, 4.98, 9.25], [-8.63, -1.66, 9.31], [-5.75, 6.63, 9.52], [-8.63, 4.98, 10.95], [-7.14, -0.8, 11.5], [-1.49, 4.18, 11.5], [-0.0, 1.6, 11.5], [-5.75, -3.32, 12.07], [-0.0, 3.32, 13.72], [-7.24, -4.18, 14.28], [-4.26, 5.78, 14.28], [-5.75, -1.6, 14.28], [-0.0, 0.0, 14.86], [-8.63, -1.66, 16.3], [-5.75, -3.32, 16.43], [-5.75, -0.0, 16.56], [-0.0, 3.32, 17.99], [-1.39, 2.52, 18.57], [-7.24, -2.46, 18.57], [0.0, 4.92, 18.57], [-0.0, 0.0, 19.14], [-5.75, -3.32, 20.78], [-7.24, -0.85, 21.3], [-1.4, 4.12, 21.34], [-0.01, 1.72, 21.55], [-8.63, -1.61, 21.91], [-5.23, 6.4, 23.45], [-0.01, 9.68, 23.53], [-8.59, -1.32, 23.57], [-5.68, 6.62, 25.07], [-7.13, 5.81, 25.38], [-4.46, 5.95, 26.13], [-5.79, -1.7, 25.41], [-0.13, 3.01, 25.92], [-2.87, 4.98, 6.8], [-7.25, 2.44, 7.23], [-1.37, 7.45, 7.23], [-0.01, 5.06, 7.22], [-8.63, 1.66, 7.82], [-2.88, 4.98, 9.25], [-2.87, -1.66, 9.31], [-0.0, 6.63, 9.52], [-2.88, 4.98, 10.95], [-1.39, -0.8, 11.5], [-4.36, -0.8, 11.5], [-2.88, 6.58, 11.5], [-0.0, 6.64, 12.07], [-2.88, -1.66, 13.72], [-1.49, 5.78, 14.28], [-7.14, 0.8, 14.28], [0.0, 8.36, 14.28], [-2.88, 4.98, 14.86], [-2.88, -1.66, 16.3], [0.0, 6.64, 16.43], [-0.0, -0.0, 16.56], [-2.88, -1.66, 17.99], [-4.26, -2.46, 18.57], [-1.49, 7.5, 18.57], [-2.88, -0.06, 18.57], [-2.88, 4.98, 19.14], [0.0, 6.64, 20.78], [-1.52, -0.83, 21.32], [-4.31, -0.91, 21.49], [-2.83, 6.71, 21.29], [-2.86, 8.29, 21.92], [-8.35, 1.96, 23.88], [-2.83, 5.13, 23.53], [-2.6, 8.13, 23.59], [-0.01, 6.69, 25.52], [-1.46, 5.92, 25.8], [-7.27, 0.81, 26.11], [-8.55, 3.17, 26.46], [-3.03, -1.65, 26.08], [-0.27, 2.76, 39.28], [-2.07, -0.3, 38.69], [-2.18, 2.22, 37.92], [-8.56, -4.0, 37.57], [-8.57, -1.49, 36.74], [-2.11, -0.27, 35.99], [-2.1, 2.23, 35.41], [-8.57, -3.99, 34.74], [-8.57, -1.51, 34.02], [-2.1, -0.26, 33.39], [-2.12, 2.23, 32.64], [-8.59, -4.01, 32.0], [-8.56, -1.49, 31.5], [-2.14, -0.29, 30.78], [-6.31, -0.32, 30.1], [-8.59, -3.98, 29.49], [-8.52, -1.44, 28.9], [-1.95, 0.12, 28.35], [-0.27, 7.74, 39.28], [-2.07, 4.68, 38.69], [-2.18, 7.2, 37.92], [-8.56, 0.98, 37.57], [-8.57, 3.49, 36.74], [-2.11, 4.71, 35.99], [-2.1, 7.21, 35.41], [-8.57, 0.99, 34.74], [-8.57, 3.47, 34.02], [-2.1, 4.72, 33.39], [-2.09, 7.21, 32.6], [-8.52, 1.0, 31.97], [-8.57, 3.47, 31.35], [-2.08, 4.75, 30.71], [-6.44, 4.73, 29.66], [-0.07, 6.08, 29.45], [-0.05, 8.51, 28.53], [-2.32, 4.23, 28.21], [-4.59, 0.27, 39.28], [-6.39, -2.79, 38.69], [-6.49, -0.27, 37.92], [-4.24, -1.51, 37.57], [-4.26, 1.0, 36.74], [-6.43, -2.76, 35.99], [-6.41, -0.26, 35.41], [-4.26, -1.5, 34.74], [-4.26, 0.98, 34.02], [-6.41, -2.75, 33.39], [-6.41, -0.26, 32.72], [-4.27, -1.51, 31.95], [-4.29, 0.99, 31.37], [-6.42, -2.76, 30.78], [-2.12, 2.22, 29.81], [-4.31, -1.53, 29.29], [-4.3, 0.94, 28.49], [-6.61, -3.04, 28.29], [-4.59, 5.25, 39.28], [-6.39, 2.19, 38.69], [-6.49, 4.71, 37.92], [-4.24, 3.47, 37.57], [-4.26, 5.98, 36.74], [-6.43, 2.22, 35.99], [-6.41, 4.72, 35.41], [-4.26, 3.48, 34.74], [-4.26, 5.97, 34.02], [-6.41, 2.23, 33.39], [-6.42, 4.72, 32.6], [-4.28, 3.48, 31.93], [-4.25, 5.97, 31.33], [-6.43, 2.24, 30.53], [-2.19, 7.23, 29.69], [-4.31, 3.45, 29.4], [-4.29, 5.95, 28.49], [-6.96, 0.53, 27.89]], "relaxed_positions_A": [[-5.75, -0.0, 6.8], [-1.5, 2.44, 7.23], [-4.24, 2.47, 7.23], [-2.89, 0.08, 7.22], [-2.88, 1.66, 7.82], [-5.75, -0.0, 9.25], [-5.75, 3.33, 9.31], [-2.88, 1.65, 9.52], [-5.75, 0.0, 10.95], [-4.26, 4.18, 11.5], [-7.24, 4.18, 11.5], [-5.75, 1.6, 11.5], [-2.88, 1.66, 12.07], [-5.75, 3.32, 13.72], [-4.36, 0.8, 14.28], [-1.39, 0.8, 14.28], [-2.88, 3.38, 14.28], [-5.75, 0.0, 14.86], [-5.75, 3.32, 16.3], [-2.88, 1.66, 16.43], [-2.88, 4.98, 16.56], [-5.75, 3.32, 17.99], [-7.14, 2.52, 18.57], [-4.36, 2.52, 18.57], [-5.75, 4.92, 18.57], [-5.75, 0.0, 19.14], [-2.88, 1.66, 20.78], [-4.34, 4.09, 21.32], [-7.11, 4.13, 21.34], [-5.82, 1.74, 21.31], [-5.72, 3.33, 21.92], [-3.39, 1.36, 23.27], [-5.9, 0.19, 23.55], [-5.7, 3.31, 23.6], [-3.04, 1.56, 24.91], [-4.33, 0.93, 25.84], [-1.61, 0.75, 25.26], [-2.88, 3.19, 25.32], [-5.59, 3.43, 26.24], [-8.62, 4.98, 6.8], [-4.37, 7.43, 7.23], [-7.12, -2.51, 7.23], [-5.77, 5.06, 7.22], [-5.75, 6.64, 7.82], [-8.63, 4.98, 9.25], [-8.63, -1.66, 9.31], [-5.75, 6.63, 9.52], [-8.63, 4.98, 10.95], [-7.14, -0.8, 11.5], [-1.49, 4.18, 11.5], [0.0, 1.6, 11.5], [-5.75, -3.32, 12.07], [0.0, 3.32, 13.72], [-7.24, -4.18, 14.28], [-4.26, 5.78, 14.28], [-5.75, -1.6, 14.28], [0.0, 0.0, 14.86], [-8.63, -1.66, 16.3], [-5.75, -3.32, 16.43], [-5.75, 0.0, 16.56], [0.0, 3.32, 17.99], [-1.39, 2.52, 18.57], [-7.24, -2.46, 18.57], [0.0, 4.92, 18.57], [0.0, 0.0, 19.14], [-5.75, -3.32, 20.78], [-7.25, -0.84, 21.29], [-1.4, 4.13, 21.31], [-0.01, 1.73, 21.49], [-8.63, -1.61, 21.9], [-5.38, 6.33, 23.37], [0.01, 9.67, 23.51], [-8.61, -1.37, 23.56], [-5.75, 6.58, 25.0], [-7.18, 5.79, 25.42], [-4.52, 5.92, 26.01], [-5.83, -1.74, 25.31], [-0.17, 2.95, 25.96], [-2.87, 4.98, 6.8], [-7.25, 2.44, 7.23], [-1.37, 7.45, 7.23], [-0.01, 5.06, 7.22], [-8.63, 1.66, 7.82], [-2.88, 4.98, 9.25], [-2.87, -1.66, 9.31], [-0.0, 6.63, 9.52], [-2.88, 4.98, 10.95], [-1.39, -0.8, 11.5], [-4.36, -0.8, 11.5], [-2.88, 6.58, 11.5], [0.0, 6.64, 12.07], [-2.88, -1.66, 13.72], [-1.49, 5.78, 14.28], [-7.14, 0.8, 14.28], [0.0, 8.36, 14.28], [-2.88, 4.98, 14.86], [-2.88, -1.66, 16.3], [0.0, 6.64, 16.43], [0.0, 0.0, 16.56], [-2.88, -1.66, 17.99], [-4.26, -2.46, 18.57], [-1.49, 7.5, 18.57], [-2.88, -0.06, 18.57], [-2.88, 4.98, 19.14], [0.0, 6.64, 20.78], [-1.52, -0.85, 21.29], [-4.31, -0.93, 21.43], [-2.83, 6.7, 21.27], [-2.87, 8.28, 21.9], [-8.25, 1.98, 23.86], [-2.92, 5.09, 23.52], [-2.66, 8.14, 23.56], [-0.01, 6.68, 25.48], [-1.49, 5.96, 25.63], [-7.34, 0.7, 26.08], [-8.54, 3.12, 26.45], [-3.06, -1.67, 26.11], [-0.28, 2.76, 39.39], [-2.08, -0.3, 38.8], [-2.18, 2.22, 38.02], [-8.56, -4.01, 37.67], [-8.58, -1.49, 36.85], [-2.12, -0.27, 36.09], [-2.11, 2.23, 35.52], [-8.58, -4.0, 34.85], [-8.58, -1.51, 34.12], [-2.11, -0.26, 33.5], [-2.12, 2.22, 32.71], [-8.6, -4.02, 32.03], [-8.58, -1.51, 31.57], [-2.13, -0.28, 30.82], [-6.44, -0.27, 30.24], [-8.53, -3.96, 29.44], [-8.6, -1.39, 28.97], [-1.92, 0.28, 28.34], [-0.28, 7.74, 39.39], [-2.08, 4.68, 38.8], [-2.18, 7.2, 38.02], [-8.56, 0.98, 37.67], [-8.58, 3.49, 36.85], [-2.12, 4.71, 36.09], [-2.11, 7.21, 35.52], [-8.58, 0.99, 34.85], [-8.58, 3.47, 34.12], [-2.11, 4.72, 33.5], [-2.1, 7.2, 32.66], [-8.54, 1.0, 32.08], [-8.57, 3.47, 31.41], [-2.1, 4.72, 30.79], [-6.45, 4.69, 29.72], [0.02, 6.06, 29.48], [-0.04, 8.51, 28.53], [-2.2, 4.7, 28.22], [-4.59, 0.27, 39.39], [-6.39, -2.79, 38.8], [-6.5, -0.27, 38.02], [-4.25, -1.52, 37.67], [-4.26, 1.0, 36.85], [-6.43, -2.76, 36.09], [-6.42, -0.26, 35.52], [-4.26, -1.51, 34.85], [-4.26, 0.98, 34.12], [-6.42, -2.75, 33.5], [-6.43, -0.26, 32.8], [-4.28, -1.49, 32.12], [-4.29, 1.0, 31.47], [-6.44, -2.78, 30.73], [-2.18, 2.22, 29.9], [-4.17, -1.51, 29.63], [-4.41, 0.89, 28.66], [-6.11, -1.77, 28.24], [-4.59, 5.25, 39.39], [-6.39, 2.19, 38.8], [-6.5, 4.71, 38.02], [-4.25, 3.47, 37.67], [-4.26, 5.98, 36.85], [-6.43, 2.22, 36.09], [-6.42, 4.72, 35.52], [-4.26, 3.48, 34.85], [-4.26, 5.96, 34.12], [-6.42, 2.23, 33.5], [-6.43, 4.72, 32.66], [-4.29, 3.47, 31.99], [-4.28, 5.96, 31.42], [-6.42, 2.24, 30.62], [-2.13, 7.2, 29.59], [-4.25, 3.46, 29.33], [-4.32, 5.99, 28.63], [-6.91, 0.55, 27.85]], "largest_force_eV_per_A": 0.053}, "notes_on_the_results": {"warnings": ["The interface has rearranged, moving an atom of Si in TiSi₂ by 1.8 Å. The work includes that, and another search could end elsewhere."]}, "run_times": ["structure search with the learned potential PET-MAD and D3 (189 atoms): 314 s on 16 vCPUs (Intel Xeon).", "r²SCAN+rVV10 potentials and edges of a bulk crystal in our DFT code (13 atoms): 8 s on 16 vCPUs (AMD EPYC).", "HSE06 band edges of a bulk crystal in our DFT code (13 atoms): 15 s on 16 vCPUs (AMD EPYC).", "r²SCAN+rVV10 relaxation of a slab in our DFT code (189 atoms): 1,226 s on 16 vCPUs (AMD EPYC).", "r²SCAN+rVV10 single point of a slab in our DFT code, 3 runs (72 to 189 atoms): 43 to 414 s each on 16 vCPUs (AMD EPYC, Intel Xeon).", "r²SCAN+rVV10 relaxation of a slab in our DFT code, 2 runs (72 to 117 atoms): 66 to 80 s each on 16 vCPUs (AMD EPYC, Intel Xeon)."]}